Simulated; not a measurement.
{"series": "Thermal ALD from RuCp2 and H2", "what_changes": "the film or its face", "about": "These values are gathered from the members' own records, and the series may have further members that aren't given here. A pair of members is compared in the methods that have both. The methods disagree on it if two put it in opposite orders, each by more than any stated margin, and it's otherwise too close to tell if one is within that margin. Signs are counted likewise. A percentage is null where the mean size is within the margin. Agreement between methods doesn't show that they're right.", "quantities": [{"quantity": "the lowest temperature at which one dose of the precursor by itself leaves a C atom a nm² in broken ligands, in K", "methods_and_checks": ["Our own mean-field simulations of thermal ALD on one face of the film, every 25 °C from 50 to 650 °C, with rate constants from plane-wave DFT: rev-vdW-DF2's structures and vibrations, and each functional's single points. Doses are 10 Pa of the precursor for 2 s and 100 Pa of each co-reactant for 10 s. optB88-vdW is close kin to rev-vdW-DF2, and RPBE has no dispersion, which can give a molecule a false barrier to landing. The model has only the film's own surface and buries free carbon only where a quantity says so, so it can miss the decomposition that ends a real window. It assumes that by-products never return, so that an uphill cycle can run, that a dose of Si or B limits itself, and that just one layer of a compound film can react in a cycle, and mixes freely. It also assumes that H and a co-reactant's own species don't crowd the precursor's, though in DFT's layers they do. Many windows rest on that, so a note gives rev-vdW-DF2's value with shared crowding where it differs. Each cycle has its own list of steps, whose choice can change a carbon-bearing precursor's growth hundreds of times, and decide whether there is any. A full layer can jam, since a step's products need their whole size in it, which can give a false lack of growth. Growth can be very sensitive to those sizes: making one residue 7% smaller cut one cycle's a hundredfold, and giving fragments that differ only in H their own sizes, in place of one, moved some onsets by over 200 K, in several functionals alike. Growth counts as the film's where it's near its composition, the precursor doesn't go on depositing with its residues, and no one foreign solid stays favoured, with over one atom a nm² of its foreign elements on the face, through all the doses (in unlimited growth, the precursor's) of the last cycle, or of most of the last ones where they swing. One usually is after some dose, so a real film may be impure. Growth doesn't count as self-limited where a longer dose of the precursor, or of a co-reactant with Al or Zn, was found to raise the deposit steeply, to several layers. All four functionals put every checked deposition from a halide, a carbonyl or RuO4 too far uphill, by about half of its enthalpy's mean size, so a lack of growth, or etching, may be false even where they agree. This model missed our pass mark against published processes (70% of each outcome right, and temperatures within 50 K, better than guessing their median and 75% in order). So did an earlier version, whose cases guided its changes. It ran at its own doses, on flat faces, and is fitted to no case, but wasn't built blind to any. Growth counted, self-limited or not, at any temperature that the paper tried, unless one foreign solid stayed favoured. The figures are rev-vdW-DF2's. Its new cases are too few for a pass. Of 6 processes that grew the metal, it grew it in 3, but all of those are just old cases with one more dose. In 6 that grew an oxide or a nitride, it grew no metal, but nothing else either. For 7 precursors, its temperatures of decomposition were a mean 219 K from the published ones (42% of the absolute temperature; +162 K with its sign), or 120 K (23%; +40 K) if their carbon can become graphite, against 85 K for guessing their median. Many of the published ones are only upper bounds, and one is disputed. On the old cases, which are no test of the changes, it grew the metal in 19 of the 24 that did (RPBE in 4, and rev-vdW-DF2 in 2 if every adsorbate crowds every other), and wrongly in 3 of the 11 that didn't. It was off by 78 K (16%; +58 K) in 18 lowest reported temperatures of growth, against 47 K for guessing, and by 267 K (50%; +255 K) in 8 of decomposition, or 126 K (24%; +37 K) with graphite, against 86 K. Temperatures outside 50 to 650 °C count as those ends, and without graphite 9 of the 15 precursors didn't decompose below 650 °C. Most of the processes that grew the metal burn the ligands of Ru, Rh or Ir, and none confirms the model's growth from a chloride, or of a silicide or an aluminide. The model also missed our pass mark on published processes for Co, Cu, Ni, Pt, W and four nitrides, with no silicide or aluminide among them. They were listed beforehand, but the model was then changed after runs on closely related cycles, and a few weren't calculated. In rev-vdW-DF2 it grew the metal in 13 of 15 that did (7 if every adsorbate crowds every other, and 4 in RPBE), though two of those were only a Cu precursor's own decomposition. The count stayed at 13 until more of nitrogen's steps were added, which made it 14, but that came after these results had been seen, so the gain is no test. It grew the metal in just 2 of 12 more that had been set aside as poorer tests. It grew a conducting nitride in 2 of 10 that did, and only from 450 °C. Of 28 that gave an oxide, another nitride or nothing, it wrongly grew the conductor in 11 (4 with that crowding), and nothing in 14. With O₂ or O₃ as the only co-reactant, all 12 processes of Co, Cu, Ni and W really gave oxides, but it gave the metal in 7. It was off by a mean 122 K (23% of the absolute temperature; +89 K with its sign) in 11 lowest reported temperatures of growth, most of all on the nitrides, against 79 K for guessing their median. In 11 temperatures of decomposition, many only bounds and none on Cu or Ni, it was off by 264 K (51%; +264 K), or 135 K (26%; +84 K) with graphite, against 66 K. Those figures count as 650 °C the 2 that didn't grow below that, and the 7 that didn't decompose (1 with graphite)."], "members": [{"member": "Ru(0001)", "note": "None up to 923 K in RPBE. Perhaps lower in rev-vdW-DF2, r²SCAN+rVV10 and optB88-vdW. The precursor's carbon has no sink in the model's main runs, so any that stays shuts the face, and limits the growth by assumption. A lack of deposition by the precursor alone, or a window's upper end, is therefore no sign that it's stable. In the other limit, if its carbon can also become graphite with no barrier, which may be too easy, the precursor alone first goes on depositing at 375 °C in rev-vdW-DF2. Only bare C atoms and chains become graphite, so any other fragments can jam the face, and delay that by over 100 K.", "rev-vdW-DF2": 323.0, "r²SCAN+rVV10": 323.0, "optB88-vdW": 323.0}, {"member": "Ru(10-11)", "note": "None up to 923 K in RPBE. Perhaps lower in rev-vdW-DF2, r²SCAN+rVV10 and optB88-vdW. The precursor's carbon has no sink in the model's main runs, so any that stays shuts the face, and limits the growth by assumption. A lack of deposition by the precursor alone, or a window's upper end, is therefore no sign that it's stable. In the other limit, if its carbon can also become graphite with no barrier, which may be too easy, the precursor alone first goes on depositing at 325 °C in rev-vdW-DF2. Only bare C atoms and chains become graphite, so any other fragments can jam the face, and delay that by over 100 K.", "rev-vdW-DF2": 323.0, "r²SCAN+rVV10": 323.0, "optB88-vdW": 323.0}, {"member": "Ru(10-15)", "note": "Perhaps lower in rev-vdW-DF2, r²SCAN+rVV10, optB88-vdW and RPBE. In the model all sites are alike, and each fragment and top has the best place that was found, so on this face every site can act as the step's edge, and the terraces have no paths of their own. As the precursor lands, a ligand already lets go of much of its hold on the metal, so its binding includes that, and its first barriers aren't those of the whole molecule. Whether a search finds such a form is partly chance, and can make similar precursors' binding differ by over 2 eV. The precursor's carbon has no sink in the model's main runs, so any that stays shuts the face, and limits the growth by assumption. A lack of deposition by the precursor alone, or a window's upper end, is therefore no sign that it's stable. In the other limit, if its carbon can also become graphite with no barrier, which may be too easy, the precursor alone first goes on depositing at 300 °C in rev-vdW-DF2. Only bare C atoms and chains become graphite, so any other fragments can jam the face, and delay that by over 100 K.", "rev-vdW-DF2": 323.0, "r²SCAN+rVV10": 323.0, "optB88-vdW": 323.0, "RPBE": 323.0}], "agreement": {"margin": 25.0, "all methods but RPBE": {"on_each_member's_sign": {"agree": 3, "disagree": 0}, "on_each_pair's_order": {"agree": 0, "disagree": 0, "too_close_to_tell": 3}}, "all methods": {"on_each_member's_sign": {"agree": 3, "disagree": 0}, "on_each_pair's_order": {"agree": 0, "disagree": 0, "too_close_to_tell": 3}}, "r²SCAN+rVV10 against rev-vdW-DF2": {"on_each_member's_sign": {"agree": 3, "disagree": 0}, "on_each_pair's_order": {"agree": 0, "disagree": 0, "too_close_to_tell": 3}, "mean_difference": 0.0, "mean_absolute_difference_as_percent_of_the_mean_size": 0.0, "mean_absolute_difference_in_changes_between_members_as_percent_of_their_mean_size": null}, "optB88-vdW against rev-vdW-DF2": {"on_each_member's_sign": {"agree": 3, "disagree": 0}, "on_each_pair's_order": {"agree": 0, "disagree": 0, "too_close_to_tell": 3}, "mean_difference": 0.0, "mean_absolute_difference_as_percent_of_the_mean_size": 0.0, "mean_absolute_difference_in_changes_between_members_as_percent_of_their_mean_size": null}}}, {"quantity": "the lowest temperature at which the precursor by itself goes on depositing if its carbon can also become graphite with no barrier, in K", "methods_and_checks": ["Our own mean-field simulations of thermal ALD on one face of the film, every 25 °C from 50 to 650 °C, with rate constants from plane-wave DFT: rev-vdW-DF2's structures and vibrations, and each functional's single points. Doses are 10 Pa of the precursor for 2 s and 100 Pa of each co-reactant for 10 s. optB88-vdW is close kin to rev-vdW-DF2, and RPBE has no dispersion, which can give a molecule a false barrier to landing. The model has only the film's own surface and buries free carbon only where a quantity says so, so it can miss the decomposition that ends a real window. It assumes that by-products never return, so that an uphill cycle can run, that a dose of Si or B limits itself, and that just one layer of a compound film can react in a cycle, and mixes freely. It also assumes that H and a co-reactant's own species don't crowd the precursor's, though in DFT's layers they do. Many windows rest on that, so a note gives rev-vdW-DF2's value with shared crowding where it differs. Each cycle has its own list of steps, whose choice can change a carbon-bearing precursor's growth hundreds of times, and decide whether there is any. A full layer can jam, since a step's products need their whole size in it, which can give a false lack of growth. Growth can be very sensitive to those sizes: making one residue 7% smaller cut one cycle's a hundredfold, and giving fragments that differ only in H their own sizes, in place of one, moved some onsets by over 200 K, in several functionals alike. Growth counts as the film's where it's near its composition, the precursor doesn't go on depositing with its residues, and no one foreign solid stays favoured, with over one atom a nm² of its foreign elements on the face, through all the doses (in unlimited growth, the precursor's) of the last cycle, or of most of the last ones where they swing. One usually is after some dose, so a real film may be impure. Growth doesn't count as self-limited where a longer dose of the precursor, or of a co-reactant with Al or Zn, was found to raise the deposit steeply, to several layers. All four functionals put every checked deposition from a halide, a carbonyl or RuO4 too far uphill, by about half of its enthalpy's mean size, so a lack of growth, or etching, may be false even where they agree. This model missed our pass mark against published processes (70% of each outcome right, and temperatures within 50 K, better than guessing their median and 75% in order). So did an earlier version, whose cases guided its changes. It ran at its own doses, on flat faces, and is fitted to no case, but wasn't built blind to any. Growth counted, self-limited or not, at any temperature that the paper tried, unless one foreign solid stayed favoured. The figures are rev-vdW-DF2's. Its new cases are too few for a pass. Of 6 processes that grew the metal, it grew it in 3, but all of those are just old cases with one more dose. In 6 that grew an oxide or a nitride, it grew no metal, but nothing else either. For 7 precursors, its temperatures of decomposition were a mean 219 K from the published ones (42% of the absolute temperature; +162 K with its sign), or 120 K (23%; +40 K) if their carbon can become graphite, against 85 K for guessing their median. Many of the published ones are only upper bounds, and one is disputed. On the old cases, which are no test of the changes, it grew the metal in 19 of the 24 that did (RPBE in 4, and rev-vdW-DF2 in 2 if every adsorbate crowds every other), and wrongly in 3 of the 11 that didn't. It was off by 78 K (16%; +58 K) in 18 lowest reported temperatures of growth, against 47 K for guessing, and by 267 K (50%; +255 K) in 8 of decomposition, or 126 K (24%; +37 K) with graphite, against 86 K. Temperatures outside 50 to 650 °C count as those ends, and without graphite 9 of the 15 precursors didn't decompose below 650 °C. Most of the processes that grew the metal burn the ligands of Ru, Rh or Ir, and none confirms the model's growth from a chloride, or of a silicide or an aluminide. The model also missed our pass mark on published processes for Co, Cu, Ni, Pt, W and four nitrides, with no silicide or aluminide among them. They were listed beforehand, but the model was then changed after runs on closely related cycles, and a few weren't calculated. In rev-vdW-DF2 it grew the metal in 13 of 15 that did (7 if every adsorbate crowds every other, and 4 in RPBE), though two of those were only a Cu precursor's own decomposition. The count stayed at 13 until more of nitrogen's steps were added, which made it 14, but that came after these results had been seen, so the gain is no test. It grew the metal in just 2 of 12 more that had been set aside as poorer tests. It grew a conducting nitride in 2 of 10 that did, and only from 450 °C. Of 28 that gave an oxide, another nitride or nothing, it wrongly grew the conductor in 11 (4 with that crowding), and nothing in 14. With O₂ or O₃ as the only co-reactant, all 12 processes of Co, Cu, Ni and W really gave oxides, but it gave the metal in 7. It was off by a mean 122 K (23% of the absolute temperature; +89 K with its sign) in 11 lowest reported temperatures of growth, most of all on the nitrides, against 79 K for guessing their median. In 11 temperatures of decomposition, many only bounds and none on Cu or Ni, it was off by 264 K (51%; +264 K), or 135 K (26%; +84 K) with graphite, against 66 K. Those figures count as 650 °C the 2 that didn't grow below that, and the 7 that didn't decompose (1 with graphite)."], "members": [{"member": "Ru(0001)", "note": "No temperature can be given in RPBE. With shared crowding, 623 K. The precursor's carbon has no sink in the model's main runs, so any that stays shuts the face, and limits the growth by assumption. A lack of deposition by the precursor alone, or a window's upper end, is therefore no sign that it's stable. In the other limit, if its carbon can also become graphite with no barrier, which may be too easy, the precursor alone first goes on depositing at 375 °C in rev-vdW-DF2. Only bare C atoms and chains become graphite, so any other fragments can jam the face, and delay that by over 100 K.", "rev-vdW-DF2": 648.0, "r²SCAN+rVV10": 673.0, "optB88-vdW": 623.0}, {"member": "Ru(10-11)", "note": "No temperature can be given in RPBE. The precursor's carbon has no sink in the model's main runs, so any that stays shuts the face, and limits the growth by assumption. A lack of deposition by the precursor alone, or a window's upper end, is therefore no sign that it's stable. In the other limit, if its carbon can also become graphite with no barrier, which may be too easy, the precursor alone first goes on depositing at 325 °C in rev-vdW-DF2. Only bare C atoms and chains become graphite, so any other fragments can jam the face, and delay that by over 100 K.", "rev-vdW-DF2": 598.0, "r²SCAN+rVV10": 623.0, "optB88-vdW": 598.0}, {"member": "Ru(10-15)", "note": "In the model all sites are alike, and each fragment and top has the best place that was found, so on this face every site can act as the step's edge, and the terraces have no paths of their own. As the precursor lands, a ligand already lets go of much of its hold on the metal, so its binding includes that, and its first barriers aren't those of the whole molecule. Whether a search finds such a form is partly chance, and can make similar precursors' binding differ by over 2 eV. The precursor's carbon has no sink in the model's main runs, so any that stays shuts the face, and limits the growth by assumption. A lack of deposition by the precursor alone, or a window's upper end, is therefore no sign that it's stable. In the other limit, if its carbon can also become graphite with no barrier, which may be too easy, the precursor alone first goes on depositing at 300 °C in rev-vdW-DF2. Only bare C atoms and chains become graphite, so any other fragments can jam the face, and delay that by over 100 K.", "rev-vdW-DF2": 573.0, "r²SCAN+rVV10": 623.0, "optB88-vdW": 573.0, "RPBE": 573.0}], "agreement": {"margin": 25.0, "all methods but RPBE": {"on_each_member's_sign": {"agree": 3, "disagree": 0}, "on_each_pair's_order": {"agree": 1, "disagree": 0, "too_close_to_tell": 2}}, "all methods": {"on_each_member's_sign": {"agree": 3, "disagree": 0}, "on_each_pair's_order": {"agree": 1, "disagree": 0, "too_close_to_tell": 2}}, "r²SCAN+rVV10 against rev-vdW-DF2": {"on_each_member's_sign": {"agree": 3, "disagree": 0}, "on_each_pair's_order": {"agree": 2, "disagree": 0, "too_close_to_tell": 1}, "mean_difference": 33.3, "mean_absolute_difference_as_percent_of_the_mean_size": 5.5, "mean_absolute_difference_in_changes_between_members_as_percent_of_their_mean_size": 33.3}, "optB88-vdW against rev-vdW-DF2": {"on_each_member's_sign": {"agree": 3, "disagree": 0}, "on_each_pair's_order": {"agree": 1, "disagree": 0, "too_close_to_tell": 2}, "mean_difference": -8.33, "mean_absolute_difference_as_percent_of_the_mean_size": 1.4, "mean_absolute_difference_in_changes_between_members_as_percent_of_their_mean_size": 33.3}}}, {"quantity": "the width of the film's window of self-limited growth up to 400 °C, in K (25 for each temperature in it)", "methods_and_checks": ["Our own mean-field simulations of thermal ALD on one face of the film, every 25 °C from 50 to 650 °C, with rate constants from plane-wave DFT: rev-vdW-DF2's structures and vibrations, and each functional's single points. Doses are 10 Pa of the precursor for 2 s and 100 Pa of each co-reactant for 10 s. optB88-vdW is close kin to rev-vdW-DF2, and RPBE has no dispersion, which can give a molecule a false barrier to landing. The model has only the film's own surface and buries free carbon only where a quantity says so, so it can miss the decomposition that ends a real window. It assumes that by-products never return, so that an uphill cycle can run, that a dose of Si or B limits itself, and that just one layer of a compound film can react in a cycle, and mixes freely. It also assumes that H and a co-reactant's own species don't crowd the precursor's, though in DFT's layers they do. Many windows rest on that, so a note gives rev-vdW-DF2's value with shared crowding where it differs. Each cycle has its own list of steps, whose choice can change a carbon-bearing precursor's growth hundreds of times, and decide whether there is any. A full layer can jam, since a step's products need their whole size in it, which can give a false lack of growth. Growth can be very sensitive to those sizes: making one residue 7% smaller cut one cycle's a hundredfold, and giving fragments that differ only in H their own sizes, in place of one, moved some onsets by over 200 K, in several functionals alike. Growth counts as the film's where it's near its composition, the precursor doesn't go on depositing with its residues, and no one foreign solid stays favoured, with over one atom a nm² of its foreign elements on the face, through all the doses (in unlimited growth, the precursor's) of the last cycle, or of most of the last ones where they swing. One usually is after some dose, so a real film may be impure. Growth doesn't count as self-limited where a longer dose of the precursor, or of a co-reactant with Al or Zn, was found to raise the deposit steeply, to several layers. All four functionals put every checked deposition from a halide, a carbonyl or RuO4 too far uphill, by about half of its enthalpy's mean size, so a lack of growth, or etching, may be false even where they agree. This model missed our pass mark against published processes (70% of each outcome right, and temperatures within 50 K, better than guessing their median and 75% in order). So did an earlier version, whose cases guided its changes. It ran at its own doses, on flat faces, and is fitted to no case, but wasn't built blind to any. Growth counted, self-limited or not, at any temperature that the paper tried, unless one foreign solid stayed favoured. The figures are rev-vdW-DF2's. Its new cases are too few for a pass. Of 6 processes that grew the metal, it grew it in 3, but all of those are just old cases with one more dose. In 6 that grew an oxide or a nitride, it grew no metal, but nothing else either. For 7 precursors, its temperatures of decomposition were a mean 219 K from the published ones (42% of the absolute temperature; +162 K with its sign), or 120 K (23%; +40 K) if their carbon can become graphite, against 85 K for guessing their median. Many of the published ones are only upper bounds, and one is disputed. On the old cases, which are no test of the changes, it grew the metal in 19 of the 24 that did (RPBE in 4, and rev-vdW-DF2 in 2 if every adsorbate crowds every other), and wrongly in 3 of the 11 that didn't. It was off by 78 K (16%; +58 K) in 18 lowest reported temperatures of growth, against 47 K for guessing, and by 267 K (50%; +255 K) in 8 of decomposition, or 126 K (24%; +37 K) with graphite, against 86 K. Temperatures outside 50 to 650 °C count as those ends, and without graphite 9 of the 15 precursors didn't decompose below 650 °C. Most of the processes that grew the metal burn the ligands of Ru, Rh or Ir, and none confirms the model's growth from a chloride, or of a silicide or an aluminide. The model also missed our pass mark on published processes for Co, Cu, Ni, Pt, W and four nitrides, with no silicide or aluminide among them. They were listed beforehand, but the model was then changed after runs on closely related cycles, and a few weren't calculated. In rev-vdW-DF2 it grew the metal in 13 of 15 that did (7 if every adsorbate crowds every other, and 4 in RPBE), though two of those were only a Cu precursor's own decomposition. The count stayed at 13 until more of nitrogen's steps were added, which made it 14, but that came after these results had been seen, so the gain is no test. It grew the metal in just 2 of 12 more that had been set aside as poorer tests. It grew a conducting nitride in 2 of 10 that did, and only from 450 °C. Of 28 that gave an oxide, another nitride or nothing, it wrongly grew the conductor in 11 (4 with that crowding), and nothing in 14. With O₂ or O₃ as the only co-reactant, all 12 processes of Co, Cu, Ni and W really gave oxides, but it gave the metal in 7. It was off by a mean 122 K (23% of the absolute temperature; +89 K with its sign) in 11 lowest reported temperatures of growth, most of all on the nitrides, against 79 K for guessing their median. In 11 temperatures of decomposition, many only bounds and none on Cu or Ni, it was off by 264 K (51%; +264 K), or 135 K (26%; +84 K) with graphite, against 66 K. Those figures count as 650 °C the 2 that didn't grow below that, and the 7 that didn't decompose (1 with graphite)."], "members": [{"member": "Ru(0001)", "note": "The precursor's carbon has no sink in the model's main runs, so any that stays shuts the face, and limits the growth by assumption. A lack of deposition by the precursor alone, or a window's upper end, is therefore no sign that it's stable. In the other limit, if its carbon can also become graphite with no barrier, which may be too easy, the precursor alone first goes on depositing at 375 °C in rev-vdW-DF2. Only bare C atoms and chains become graphite, so any other fragments can jam the face, and delay that by over 100 K. At 350 °C in rev-vdW-DF2; 350 to 375 °C in optB88-vdW the cycles don't settle, but swing, and their mean is given. Such swings need the model's uniform layer, and may not be real.", "rev-vdW-DF2": 0.0, "r²SCAN+rVV10": 0.0, "optB88-vdW": 0.0, "RPBE": 0.0}, {"member": "Ru(10-11)", "note": "The precursor's carbon has no sink in the model's main runs, so any that stays shuts the face, and limits the growth by assumption. A lack of deposition by the precursor alone, or a window's upper end, is therefore no sign that it's stable. In the other limit, if its carbon can also become graphite with no barrier, which may be too easy, the precursor alone first goes on depositing at 325 °C in rev-vdW-DF2. Only bare C atoms and chains become graphite, so any other fragments can jam the face, and delay that by over 100 K.", "rev-vdW-DF2": 0.0, "r²SCAN+rVV10": 0.0, "optB88-vdW": 0.0, "RPBE": 0.0}, {"member": "Ru(10-15)", "note": "In the model all sites are alike, and each fragment and top has the best place that was found, so on this face every site can act as the step's edge, and the terraces have no paths of their own. As the precursor lands, a ligand already lets go of much of its hold on the metal, so its binding includes that, and its first barriers aren't those of the whole molecule. Whether a search finds such a form is partly chance, and can make similar precursors' binding differ by over 2 eV. The precursor's carbon has no sink in the model's main runs, so any that stays shuts the face, and limits the growth by assumption. A lack of deposition by the precursor alone, or a window's upper end, is therefore no sign that it's stable. In the other limit, if its carbon can also become graphite with no barrier, which may be too easy, the precursor alone first goes on depositing at 300 °C in rev-vdW-DF2. Only bare C atoms and chains become graphite, so any other fragments can jam the face, and delay that by over 100 K.", "rev-vdW-DF2": 0.0, "r²SCAN+rVV10": 0.0, "optB88-vdW": 0.0, "RPBE": 0.0}], "agreement": {"margin": 25.0, "all methods but RPBE": {"on_each_member's_sign": {"agree": 0, "disagree": 0, "too_close_to_tell": 3}, "on_each_pair's_order": {"agree": 0, "disagree": 0, "too_close_to_tell": 3}}, "all methods": {"on_each_member's_sign": {"agree": 0, "disagree": 0, "too_close_to_tell": 3}, "on_each_pair's_order": {"agree": 0, "disagree": 0, "too_close_to_tell": 3}}, "r²SCAN+rVV10 against rev-vdW-DF2": {"on_each_member's_sign": {"agree": 0, "disagree": 0, "too_close_to_tell": 3}, "on_each_pair's_order": {"agree": 0, "disagree": 0, "too_close_to_tell": 3}, "mean_difference": 0.0, "mean_absolute_difference_as_percent_of_the_mean_size": null, "mean_absolute_difference_in_changes_between_members_as_percent_of_their_mean_size": null}, "optB88-vdW against rev-vdW-DF2": {"on_each_member's_sign": {"agree": 0, "disagree": 0, "too_close_to_tell": 3}, "on_each_pair's_order": {"agree": 0, "disagree": 0, "too_close_to_tell": 3}, "mean_difference": 0.0, "mean_absolute_difference_as_percent_of_the_mean_size": null, "mean_absolute_difference_in_changes_between_members_as_percent_of_their_mean_size": null}, "RPBE against rev-vdW-DF2": {"on_each_member's_sign": {"agree": 0, "disagree": 0, "too_close_to_tell": 3}, "on_each_pair's_order": {"agree": 0, "disagree": 0, "too_close_to_tell": 3}, "mean_difference": 0.0, "mean_absolute_difference_as_percent_of_the_mean_size": null, "mean_absolute_difference_in_changes_between_members_as_percent_of_their_mean_size": null}}}]}